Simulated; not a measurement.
{"reaction": "Nb(CH3)3Cl2 + HCl → Nb(CH3)2Cl3 + CH4", "what": "Protolysis in the gas: the Cl of HCl takes the place of CH3 on Nb, and that leaves with its H.", "about": "One reaction of two uncharged molecules in the gas. The first is a precursor for atomic layer or chemical vapour deposition, a fragment of one or the product of its earlier exchanges, and the other a co-reactant, etchant, by-product or radical that it may meet. Such reactions run where doses overlap, and are only analogues of those on a surface. The reaction was listed by rule, so the same pair may react faster in another way, and its molecules may never have been made. Each is taken as a monomer, though some, such as BH3 and many of Al's, dimerise. Formulas show which atoms are joined, and no multiple bonds.", "method": {"program": "PySCF 2.15.1, in Gaussian basis sets with density fitting. Elements beyond Kr have scalar-relativistic core potentials, and lighter ones no relativity.", "search": "The learned potential OrbMol-v2 searched each molecule's shapes, conformers and spins. It sought the path from random guesses with the bonds half made, and by drawing the free molecules together, and followed each saddle down on both sides. Isomers of one complex are taken to interconvert freely.", "structures": "The lowest few forms of each molecule and the lowest path's saddles were relaxed in ωB97X-D3(BJ), in def2-TZVP with def2-SVP on C and H. So were that path's intermediates, and the reactants' complex and the deepest one where the potential binds them by over 34 kJ/mol, in one whole spin. That functional also gave the harmonic vibrations (by finite differences), the dipoles, the Mayer bond orders and the Hirshfeld charges, whose free atoms are spherical, spin-restricted Hartree–Fock ones.", "energies": "Single points on those structures in def2-TZVPD, with no counterpoise correction. ωB97M-V is the main method, and each molecule has the spin that is lowest in it. Open shells are unrestricted, and so is a singlet saddle, pair's complex or molecule with a partly filled d shell, where ωB97X-D3(BJ) finds that lower. Those states were tested for stability only in that functional, from which the others start. The d⁰ molecules of Cr, Ru and Os were tested too, unless a doubt says otherwise, but are taken as open shells only where all four functionals prefer that by 8 kJ/mol or more, since exact exchange favours it. Other singlet molecules are restricted and untested. r²SCAN has no exact exchange, and usually puts barriers too low. Spin–orbit coupling is left out, but for the levels of free O, OH and halogen atoms, which are from separate first-order PBE0 runs in our DFT code.", "CCSD(T)": "On restricted Hartree–Fock orbitals with a frozen core, in def2-TZVPP, plus MP2's change on going to def2-QZVPP. It isn't extrapolated to a complete basis. Transition metals' outer s and p shells, and the d shells of Ga to Br and In to I, are correlated in these valence bases with no counterpoise correction, which overbinds their saddles and complexes (by up to 26 kJ/mol, or 39%, in a few tests in MP2).", "thermal_terms": "Ideal gases at 1 bar, of rigid rotors with unscaled harmonic vibrations, each in one conformer. The entropy of modes under about 100 cm⁻¹ is damped by Grimme's formula. All the methods share these terms.", "rates": "Transition-state theory from the free reactants over each saddle, with Eckart's tunnelling. That is in series with their meeting, as hard spheres 5 Å across, and with the products' parting, by detailed balance with such a meeting (or for a single product, with its falling apart at kT/h). They're forward rates, in the limit of high pressure, with any complex in a steady state. An error of 10 kJ/mol changes one eightfold at 300 °C. The shared entropies' error can be tenfold too, and isn't in the spread."}, "known_errors": ["Against measurements on small molecules, ωB97M-V missed three of our five marks. Its reaction enthalpies are off by 7 kJ/mol on average (8%) in 27 cases with no transition metal, which passed, and by 20 (24%) in 14 with one, which missed. Its 16 rates of abstraction are off threefold on average, which passed. Its 12 other rates are off twentyfold, and their changes between like cases by 106%, which missed. The worst are its only two of transition metals: Ti(NMe2)4 with NH3 is ten million times too slow, for no known reason, and Fe(CO)4 with H2, which changes spin, 20,000 times too fast. Its 20 activation energies are off by 7 kJ/mol (42%), which missed. In that order CCSD(T), which lacks that Ti case, is off by 6%, 16%, elevenfold, eightfold and 21%. Four more cases have no calculated rate. Nearly all the rates are of silanes and germanes, and none is of Mo, W, Ru, Rh or Ir, nor of an exchange between centres, a silylation, an addition to an oxo or a transfer of O.", "In 47 random cases with a rate, most of them small, a separate search from other random starts gave one over ten times higher in 1 (2%), by 300,000 times, and over ten times lower in 2.", "DFT refines only the potential's lowest saddle for a stage, unless that fails. "], "molecules": {"Nb(CH3)3Cl2": {"spin": "singlet", "reacting_bonds": ["Nb–C 2.13 Å, order 1.13"], "charges_e": ["Nb +0.79"], "dipole_D": 0.05, "symmetry_number": 6}, "HCl": {"spin": "singlet", "reacting_bonds": ["H–Cl 1.28 Å, order 0.99"], "dipole_D": 1.26, "symmetry_number": 1}, "Nb(CH3)2Cl3": {"spin": "singlet", "reacting_bonds": ["Nb–Cl 2.27 Å, order 1.08"], "charges_e": ["Nb +0.77"], "dipole_D": 1.33, "symmetry_number": 2}, "CH4": {"spin": "singlet", "reacting_bonds": ["H–C 1.10 Å, order 1.00"], "dipole_D": 0.0, "symmetry_number": 12}}, "reaction_enthalpy_at_298_K_kJ_mol": {"ωB97M-V": -148.2, "PW6B95-D3(BJ)": -157.2, "PBE0-D3(BJ)": -152.1, "r²SCAN-D4": -158.3, "CCSD(T)": -151.3, "range": "10.1 kJ/mol, 7% of their mean size", "signs": "agree"}, "of_which_zero_point_kJ_mol": 12.6, "reaction_entropy_at_298_K_J_mol_K": -8.9, "ωB97M-V_reaction_free_energy_at_1_bar_kJ_mol": {"100 °C": -145.4, "200 °C": -145.0, "300 °C": -144.6, "400 °C": -144.0}, "paths": [{"whole_spin": "singlet", "tries": 128, "path": "The lowest found. A lower one may exist.", "stages": [{"saddle_between": "the reactants' complex and the products' complex, by descents on the potential, whose saddle is like this one", "imaginary_mode_cm-1": "703i", "enthalpy_over_the_free_reactants_at_298_K_kJ_mol": {"ωB97M-V": 39.5, "PW6B95-D3(BJ)": 33.8, "PBE0-D3(BJ)": 25.3, "r²SCAN-D4": 18.5, "CCSD(T)": 36.0, "range": "21.0 kJ/mol, 69% of their mean size", "signs": "agree"}, "of_which_zero_point_kJ_mol": 3.7, "entropy_at_298_K_J_mol_K": -150.8, "parting": ["Nb–C 2.31 Å, order 0.81", "H–Cl 1.47 Å, order 0.58"], "forming": ["Nb–Cl 2.82 Å, order 0.41", "H–C 1.47 Å, order 0.26"], "charge_on_the_first_reactants_atoms_e": 0.1, "structure_Å": "Nb 0.00 0.00 0.00; C 1.86 0.85 0.51; H 1.53 1.74 1.09; H 2.43 1.17 -0.37; H 2.47 0.19 1.14; C -1.45 1.30 0.89; H -1.35 2.32 0.48; H -2.46 0.93 0.66; H -1.32 1.32 1.98; C -0.99 -1.76 -1.12; H -1.02 -1.78 -2.22; H -0.98 -2.77 -0.71; H -1.92 -1.27 -0.78; Cl -0.27 1.10 -2.00; Cl -0.18 -1.40 1.82; Cl 1.95 -1.68 -1.15; H 0.48 -1.73 -1.15"}], "lowest_complexes_found": [{"what": "the reactants' complex", "enthalpy_over_the_free_reactants_at_298_K_kJ_mol": {"ωB97M-V": -11.9, "PW6B95-D3(BJ)": -12.5, "PBE0-D3(BJ)": -13.1, "r²SCAN-D4": -11.6, "range": "1.5 kJ/mol, 12% of their mean size", "signs": "agree"}, "entropy_at_298_K_J_mol_K": -109.7, "parting": ["Nb–C 2.12 Å, order 1.15", "H–Cl 1.29 Å, order 0.94"], "forming": ["Nb–Cl 4.03 Å, order 0.05", "H–C 3.32 Å, order 0.00"], "charge_on_the_first_reactants_atoms_e": 0.01}]}], "rates": {"°C": [100, 200, 300, 400], "log10_rate_constant_cm3_per_molecule_and_s": {"ωB97M-V": [-19.6, -18.3, -17.3, -16.6], "PW6B95-D3(BJ)": [-18.8, -17.6, -16.8, -16.2], "PBE0-D3(BJ)": [-17.6, -16.7, -16.0, -15.5], "r²SCAN-D4": [-16.7, -15.9, -15.4, -15.0], "CCSD(T)": [-19.1, -17.9, -17.0, -16.4], "range": [2.9, 2.4, 1.9, 1.6]}, "ωB97M-V_log10_chance_per_collision": [-10.2, -8.9, -8.0, -7.4], "ωB97M-V_limited_at_300_°C_by": "a saddle", "ωB97M-V_tunnelling_factor_at_the_highest_saddle": [1.4, 1.2, 1.1, 1.1]}, "run_times": ["search over shapes, conformers and spins, with the learned potential OrbMol-v2, 4 runs (2 to 15 atoms): 9 to 43 s each on 4 vCPUs (AMD EPYC, Intel Xeon).", "ωB97X-D3(BJ) relaxations and vibrations, and single points in four functionals, in PySCF, 2 runs (12 to 15 atoms): 597 to 662 s each on 8 vCPUs (AMD EPYC).", "ωB97X-D3(BJ) relaxations and vibrations, and single points in four functionals, in PySCF, 2 runs (2 to 5 atoms): 8 to 15 s each on 4 vCPUs (AMD EPYC).", "search for a reaction's path, with the learned potential OrbMol-v2, 2 runs (17 atoms): 401 to 416 s each on 16 vCPUs (AMD EPYC).", "ωB97X-D3(BJ) saddle search and vibrations, and single points in four functionals, in PySCF (17 atoms): 1,398 s on 8 vCPUs (Intel Xeon).", "ωB97X-D3(BJ) relaxation of a complex, its vibrations, and single points in four functionals, in PySCF (17 atoms): 1,253 s on 8 vCPUs (AMD EPYC).", "CCSD(T) in a triple-zeta basis, and MP2 in that and a quadruple-zeta one, in PySCF (17 atoms): 2,891 s on 32 vCPUs (AMD EPYC).", "CCSD(T) in a triple-zeta basis, and MP2 in that and a quadruple-zeta one, in PySCF, 2 runs (12 to 15 atoms): 1,264 to 2,659 s each on 16 vCPUs (AMD EPYC, Intel Xeon).", "CCSD(T) in a triple-zeta basis, and MP2 in that and a quadruple-zeta one, in PySCF, 2 runs (2 to 5 atoms): 4 to 7 s each on 4 vCPUs (AMD EPYC)."]}